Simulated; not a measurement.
{"material": "P6/mmm SrPd₅(0001) on P6₃/mmc MoS₂(0001)", "family": "metals on semiconductors and insulators", "design": {"substrate": "MoS2", "film": "SrPd5", "fit": 1}, "method": "One abrupt interface between two stoichiometric slabs in vacuum, at 0 K, with the film strained to the substrate. Indices are on the axes of each space group's standard setting. Each crystal was relaxed beforehand in r²SCAN+rVV10 in VASP. The learned potential PET-MAD ranked its faces and endings, and with D3 chose the arrangement, and but for magnetic metals and some other magnets set the film's thinning and inner displacements and each slab's far face, which DFT holds as they are. r²SCAN+rVV10 in our DFT code (PAW, 480 eV, dipole correction) relaxed up to 6 Å on each side of the interface, and the same atoms of each slab alone, for up to three pairs of endings. The values are those of the pair with the highest work of separation less the cost of its two cuts, which is the potential's less what the bare slabs gain in DFT. Band edges are those of the unstrained bulk crystals in HSE06, plus any spin–orbit shift from r²SCAN in VASP, lined up by the atoms' potentials in each slab's middle, and followed to the interface along any field there.", "check_against_measurements": {"summary": "The barriers were compared with published measurements on 249 pairs, whatever face was measured and with a pair's two barriers related by its measured gap, and were 0.45 eV off for electrons and 0.53 for holes (root mean square), with the largest misses on wide gaps. Their differences between two substrates under one metal beat predicting none, though for electrons only narrowly without the gaps of over 5 eV, but those between two metals on one substrate didn't: they were 0.44 eV off against 0.38, though 70% of those measured at 0.2 eV or more had the right sign. The works were compared with those of 62 pairs, mostly from liquid drops on ceramics or glass and then raised by 28% (the median by which the solid metals' calculated surface energies exceed their liquids' measured surface tensions), and were 0.76 J/m² too high on average, most of all on nitrides, SiC and diamond, and their differences were worse than predicting none (1.04 against 0.54 J/m²). The dipole is unchecked. Where two metals' barriers were calculated to differ by 0.65 eV or more, the measured difference was typically a third of that, so a ranking of metals is the calculation's, and may not hold in real contacts. The 25 electron barriers that were calculated at 0.6 eV or less, with 1.5 eV or more for holes, were 0.5 eV too low on average. About a fifth of the library was added after this comparison: most of its magnets, ordered alloys and semimetals, every crystal of over 24 atoms, and those with Pr, Nd or a noble gas. Eleven electron barriers with those metals, seven of them Cr's, were then 0.77 eV off, or 0.43 without Cr on BN, which was 2.2 eV too low. Three more were stopped unfinished.", "properties": {"electron barrier": {"bar": "missed, with an error in a change of substrate of 0.63 eV, against a bar of 0.40 and 1.31 for predicting no change", "least_change_taken_as_resolved": "0.65 eV"}, "hole barrier": {"bar": "missed, with an error in a change of substrate of 0.80 eV, against a bar of 0.40 and 1.71 for predicting no change", "least_change_taken_as_resolved": "0.8 eV"}}, "failed": {"a barrier's change between two metals on one substrate": "an error of 0.44 eV, against a bar of 0.40 and 0.38 for predicting no change", "work of separation": "an error in a change of 1.04 J/m², against a bar of 0.45 and 0.54 for predicting no change"}}, "known_limit": "Against measurements of liquid metals on crystals with a gap, this method's works of separation did worse than predicting no change. They are those of ideal, clean faces, and can be many times the measured ones, above all on diamond, SiC and nitrides.", "warnings": ["Nothing tests how far the two crystals would react in time, or whether this interface could be grown. Other faces, endings or oxygen contents can give very different values."], "substrate": {"formula": "MoS2", "space_group": "P6_3/mmc", "lattice_lengths_A": [3.175, 3.175, 12.402], "face": "(0001)", "cells_in_the_ending": 1, "outer_planes_before_relaxing": "S, Mo at 1.6 Å", "on_the_relaxed_bare_face": "each element's outermost atom lies at a depth of 0.0 Å for S and 1.6 Å for Mo", "hse06_gap_eV": 1.45, "r2scan_rvv10_gap_without_spin_orbit_coupling_eV": 1.01, "spin_orbit_coupling_included": true, "bare_ionisation_energy_eV": 5.73, "bare_electron_affinity_eV": 4.29}, "film": {"formula": "SrPd5", "space_group": "P6/mmm", "lattice_lengths_A": [5.387, 5.387, 4.39], "face": "(0001)", "cells_in_the_ending": 1, "outer_planes_before_relaxing": "SrPd₂, Pd₃ at 2.2 Å", "on_the_relaxed_bare_face": "each element's outermost atom lies at a depth of 0.0 Å for Pd and 0.4 Å for Sr", "note": "The lattice lengths are the unstrained crystal's, and the bare levels the strained film's.", "bare_work_function_eV": 3.86}, "fit": "1 cell of SrPd₅(0001) on 3 of MoS₂(0001), with [2-1-10] along [1-100], in 26.2 Å² and 54 atoms; the film is strained by +2.1% and +2.1% in the plane and −1.5% along its normal", "values": {"electron_barrier_eV": 0.51, "hole_barrier_eV": 0.93, "work_of_separation_J_per_m2": 1.74, "shortest_distance_across_A": 2.26, "interface_dipole_eV": -0.94}, "standard_errors": {"work_of_separation_J_per_m2": 0.14, "electron_barrier_eV": 0.2, "hole_barrier_eV": 0.2, "interface_dipole_eV": 0.4, "shortest_distance_across_A": 0.03}, "definitions": {"electron_barrier_eV": "The substrate's conduction edge less the Fermi level.", "hole_barrier_eV": "The Fermi level less the substrate's valence edge.", "work_of_separation_J_per_m2": "The energy to part the interface into two relaxed slabs, with the film still strained.", "shortest_distance_across_A": "The shortest distance between an atom of the substrate and one of the film.", "interface_dipole_eV": "How far joining raises the film's levels against the substrate's, from where a common vacuum level puts them.", "standard_errors": "Rough allowances for tied endings, a field in a slab, charge in r²SCAN's bands or a semimetal's gap on the k-mesh. They aren't statistical, and leave out the method's own error."}, "search": ["the learned potential PET-MAD, with D3's dispersion, relaxed 32 placings of 2 pairs of endings, and has a work of separation of 1.81 J/m² for this one", "MoS₂ ends, before relaxing and in one cell of its face, in S, Mo at 1.6 Å", "SrPd₅ ends, before relaxing and in one cell of its face, in SrPd₂, Pd₃ at 2.2 Å"], "other_endings": ["in the same DFT with SrPd₅ ending in Pd₃, SrPd₂ at 2.2 Å, which ranks 0.26 J/m² behind: electron barrier 0.91 eV, hole barrier 0.54 eV, dipole −0.13 eV and work of separation 1.47 J/m², with a bare work function of 5.06 eV for SrPd₅ and Pd–S nearest across (its joined cell's furthest atom, of Pd, moved 0.34 Å)", "another pair of endings ties with the first, in this ranking or in the potential's alone, so its values could have come first"], "bonding": "shortest distance across 2.26 Å (Pd–S, the film's atom first); contacts within 1.17 times their covalent radii and 0.7 Å of both atoms' shortest: Pd–S 7.6 per nm² at 2.26 Å, Sr–S 3.8 per nm² at 2.96 Å", "structure": {"cell_A": [[0.0, 5.499, 0.0], [-4.762, -2.749, 0.0], [0.0, 0.0, 48.0]], "symbols": "S Mo S S Mo S S Mo S S Mo S S Mo S S Mo S S Mo S S Mo S S Mo S S Mo S S Mo S S Mo S Pd Pd Pd Sr Pd Pd Pd Pd Pd Sr Pd Pd Pd Pd Pd Sr Pd Pd", "substrate_atoms": 36, "positions_from_the_learned_potential_A": [[-1.59, 0.92, 6.65], [-3.18, 1.83, 8.21], [-1.59, 0.92, 9.76], [-3.17, 1.83, 12.81], [-1.59, 0.92, 14.37], [-3.17, 1.83, 15.92], [-1.59, 0.92, 19.01], [-3.17, 1.83, 20.57], [-1.59, 0.92, 22.12], [-3.18, 1.83, 25.1], [-1.58, 0.9, 26.66], [-3.18, 1.83, 28.16], [-3.18, -1.83, 6.65], [-0.0, 1.83, 8.21], [-3.18, -1.83, 9.76], [-0.0, 1.83, 12.81], [-3.17, -1.83, 14.37], [-0.0, 1.83, 15.92], [-3.17, -1.83, 19.01], [-0.0, 1.83, 20.57], [-3.17, -1.83, 22.12], [-0.0, 1.83, 25.1], [-3.18, -1.82, 26.66], [-0.0, 1.83, 28.25], [-0.0, 3.67, 6.65], [-1.59, -0.92, 8.21], [-0.0, 3.67, 9.76], [-1.59, 4.58, 12.81], [-0.0, 3.67, 14.37], [-1.59, 4.58, 15.92], [-0.0, 3.67, 19.01], [-1.59, 4.58, 20.57], [-0.0, 3.67, 22.12], [-1.59, 4.58, 25.11], [-0.02, 3.65, 26.66], [-1.59, 4.58, 28.25], [-3.21, -0.92, 41.35], [-0.83, 0.45, 41.35], [-0.83, 3.2, 41.35], [-3.21, 1.83, 39.31], [-1.62, -0.92, 39.19], [-0.03, 1.83, 39.2], [-3.21, -0.93, 37.07], [-0.83, 0.45, 37.07], [-0.83, 3.2, 37.07], [-3.21, 1.82, 35.08], [-1.62, -0.92, 34.92], [-0.03, 1.82, 34.92], [-3.21, -0.93, 32.77], [-0.83, 0.45, 32.77], [-0.82, 3.2, 32.77], [-3.21, 1.82, 31.09], [-1.62, -0.92, 30.55], [-0.04, 1.83, 30.55]], "relaxed_positions_A": [[-1.59, 0.92, 6.65], [-3.18, 1.83, 8.21], [-1.59, 0.92, 9.76], [-3.17, 1.83, 12.81], [-1.59, 0.92, 14.37], [-3.17, 1.83, 15.92], [-1.59, 0.92, 19.01], [-3.17, 1.83, 20.57], [-1.59, 0.92, 22.12], [-3.19, 1.83, 25.16], [-1.59, 0.9, 26.71], [-3.19, 1.83, 28.21], [-3.18, -1.83, 6.65], [-0.0, 1.83, 8.21], [-3.18, -1.83, 9.76], [0.0, 1.83, 12.81], [-3.17, -1.83, 14.37], [0.0, 1.83, 15.92], [-3.17, -1.83, 19.01], [0.0, 1.83, 20.57], [-3.17, -1.83, 22.12], [-0.01, 1.83, 25.15], [-3.19, -1.82, 26.71], [-0.02, 1.83, 28.3], [-0.0, 3.67, 6.65], [-1.59, -0.92, 8.21], [-0.0, 3.67, 9.76], [-1.59, 4.58, 12.81], [0.0, 3.67, 14.37], [-1.59, 4.58, 15.92], [0.0, 3.67, 19.01], [-1.59, 4.58, 20.57], [0.0, 3.67, 22.12], [-1.6, 4.58, 25.15], [-0.03, 3.65, 26.71], [-1.6, 4.58, 28.3], [-3.2, -0.92, 41.41], [-0.82, 0.46, 41.41], [-0.83, 3.2, 41.4], [-3.2, 1.83, 39.37], [-1.61, -0.92, 39.25], [-0.02, 1.83, 39.25], [-3.2, -0.93, 37.13], [-0.82, 0.45, 37.13], [-0.82, 3.2, 37.13], [-3.2, 1.82, 35.12], [-1.61, -0.92, 34.97], [-0.03, 1.82, 34.97], [-3.2, -0.92, 32.82], [-0.82, 0.45, 32.81], [-0.82, 3.2, 32.82], [-3.2, 1.83, 31.17], [-1.6, -0.92, 30.56], [-0.03, 1.82, 30.56]], "largest_force_eV_per_A": 0.023}, "run_times": ["structure search with the learned potential PET-MAD and D3 (54 atoms): 140 s on 16 vCPUs (AMD EPYC).", "r²SCAN+rVV10 potentials and edges of a bulk crystal in our DFT code (6 atoms): 5 s on 16 vCPUs (Intel Xeon).", "HSE06 band edges of a bulk crystal in our DFT code (6 atoms): 6 s on 16 vCPUs (AMD EPYC).", "r²SCAN+rVV10 relaxation of a slab in our DFT code, 5 runs (18 to 54 atoms): 18 to 150 s each on 16 vCPUs (AMD EPYC, Intel Xeon).", "r²SCAN+rVV10 single point of a slab in our DFT code, 5 runs (18 to 54 atoms): 22 to 170 s each on 16 vCPUs (AMD EPYC)."]}